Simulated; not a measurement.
{"series": "On bare bixbyite Y₂O₃(111), a reagent hands one Cl to one Y atom, while the rest of it bonds to an O atom", "what_changes": "the reagent", "about": "These values are gathered from the members' own records, and the series may have further members that aren't given here. A pair of members is compared in the methods that have both. The methods disagree on it if two put it in opposite orders, each by more than any stated margin, and it's otherwise too close to tell if one is within that margin. Signs are counted likewise. A percentage is null where the mean size is within the margin. Agreement between methods doesn't show that they're right.", "quantities": [{"quantity": "the barrier from the lowest earlier minimum on the surface to the saddle, in eV", "methods_and_checks": ["A model of a step in thermal atomic layer etching. Materials and reagents are varied systematically, so this pair needn't be a known or workable etch. A star marks what is bound to the surface. Each gas is the one written molecule, though some would condense or form dimers, as those of Al and Ga do strongly. Plane-wave PAW DFT on slabs in the DFT code, with no zero-point terms. A learned potential proposed the structures, r²SCAN+rVV10 converged them, and any other method is a single point on those. This sort of step hasn't been checked against measurements on surfaces. RPBE has no dispersion term, so can put a state that dispersion binds, as it does a large adsorbed molecule, far too high. The methods' agreement is therefore also counted without it. A search with twice the effort and another seed led DFT to a highest saddle or a product over 0.1 eV lower in 8 of 28 repeated cases (by up to 1.19 eV), and to another sort of outcome in 3. On bare oxides alone, it found a lower one in 4 of 7. Products in which the halogen has also taken the site of one of the surface's O weren't sought, so the series leave out the few that turned up. "], "members": [{"member": "CCl₄", "note": "O* + CCl₄ → O–CCl₃* + Cl*. C goes to a bridging O of the same Y atom. On its way CCl₃ is held as a cation, with a Bader charge of +0.5. The ligand lands beside the reacting atom. Its own record lists a doubt.", "r²SCAN+rVV10": 0.53, "HSE06-D3(BJ)": 0.76, "rev-vdW-DF2": 0.46, "RPBE": 0.35}, {"member": "NbCl₅", "note": "O* + NbCl₅ → O–NbCl₄* + Cl*. Nb goes to a bridging O that isn't bonded to that Y atom. The Nb–O bond is already made at the path's start, and its forming may have a barrier. The ligand lands beside the reacting atom. Its own record lists a doubt.", "r²SCAN+rVV10": 0.18, "HSE06-D3(BJ)": 0.17, "rev-vdW-DF2": 0.15, "RPBE": -0.02}, {"member": "PCl₃", "note": "O* + PCl₃ → O–PCl₂* + Cl*. P goes to a bridging O of the same Y atom. Another pose relaxed to a reacted state, so there may be an easier way. The P–O bond forms before the path's start. Any barrier on the way into that adduct is unknown. DFT also followed a path whose top lies 0.21 eV lower. The ligand lands beside the reacting atom. Its own record lists a doubt. ", "r²SCAN+rVV10": 0.14, "HSE06-D3(BJ)": 0.2, "rev-vdW-DF2": 0.12, "RPBE": 0.16, "ωB97M-V": 0.18}, {"member": "SOCl₂", "note": "No reliable value was found."}, {"member": "SO₂Cl₂", "note": "O* + SO₂Cl₂ → O–SO₂Cl* + Cl*. S goes to a bridging O that isn't bonded to that Y atom. Another pose relaxed to a reacted state, so there may be an easier way. The S–O bond is already made at the path's start, so its saddle is only a later part's, and an earlier one may lie higher. Its own record lists a doubt. ", "r²SCAN+rVV10": 0.29, "HSE06-D3(BJ)": 0.34, "rev-vdW-DF2": 0.29, "RPBE": 0.35, "ωB97M-V": 0.37}], "agreement": {"margin": 0.03, "all methods but RPBE": {"on_each_member's_sign": {"agree": 4, "disagree": 0}, "on_each_pair's_order": {"agree": 5, "disagree": 0, "too_close_to_tell": 1}}, "all methods": {"on_each_member's_sign": {"agree": 3, "disagree": 0, "too_close_to_tell": 1}, "on_each_pair's_order": {"agree": 4, "disagree": 1, "too_close_to_tell": 1}}, "HSE06-D3(BJ) against r²SCAN+rVV10": {"on_each_member's_sign": {"agree": 4, "disagree": 0}, "on_each_pair's_order": {"agree": 5, "disagree": 0, "too_close_to_tell": 1}, "mean_difference": 0.0825, "mean_absolute_difference_as_percent_of_the_mean_size": 30.7, "mean_absolute_difference_in_changes_between_members_as_percent_of_their_mean_size": 57.0}, "rev-vdW-DF2 against r²SCAN+rVV10": {"on_each_member's_sign": {"agree": 4, "disagree": 0}, "on_each_pair's_order": {"agree": 5, "disagree": 0, "too_close_to_tell": 1}, "mean_difference": -0.03, "mean_absolute_difference_as_percent_of_the_mean_size": 10.5, "mean_absolute_difference_in_changes_between_members_as_percent_of_their_mean_size": 17.2}, "ωB97M-V against r²SCAN+rVV10": {"on_each_member's_sign": {"agree": 2, "disagree": 0}, "on_each_pair's_order": {"agree": 1, "disagree": 0}, "mean_difference": 0.06, "mean_absolute_difference_as_percent_of_the_mean_size": 27.9, "mean_absolute_difference_in_changes_between_members_as_percent_of_their_mean_size": 26.7}, "RPBE against r²SCAN+rVV10": {"on_each_member's_sign": {"agree": 3, "disagree": 0, "too_close_to_tell": 1}, "on_each_pair's_order": {"agree": 4, "disagree": 1, "too_close_to_tell": 1}, "mean_difference": -0.075, "mean_absolute_difference_as_percent_of_the_mean_size": 40.4, "mean_absolute_difference_in_changes_between_members_as_percent_of_their_mean_size": 76.6}}}, {"quantity": "the largest rise on the whole way from the reactants to the products, any desorption included, in eV", "methods_and_checks": ["A model of a step in thermal atomic layer etching. Materials and reagents are varied systematically, so this pair needn't be a known or workable etch. A star marks what is bound to the surface. Each gas is the one written molecule, though some would condense or form dimers, as those of Al and Ga do strongly. Plane-wave PAW DFT on slabs in the DFT code, with no zero-point terms. A learned potential proposed the structures, r²SCAN+rVV10 converged them, and any other method is a single point on those. This sort of step hasn't been checked against measurements on surfaces. RPBE has no dispersion term, so can put a state that dispersion binds, as it does a large adsorbed molecule, far too high. The methods' agreement is therefore also counted without it. A search with twice the effort and another seed led DFT to a highest saddle or a product over 0.1 eV lower in 8 of 28 repeated cases (by up to 1.19 eV), and to another sort of outcome in 3. On bare oxides alone, it found a lower one in 4 of 7. Products in which the halogen has also taken the site of one of the surface's O weren't sought, so the series leave out the few that turned up. "], "members": [{"member": "CCl₄", "note": "O* + CCl₄ → O–CCl₃* + Cl*. C goes to a bridging O of the same Y atom. On its way CCl₃ is held as a cation, with a Bader charge of +0.5. The ligand lands beside the reacting atom. Its own record lists a doubt.", "r²SCAN+rVV10": 0.53, "HSE06-D3(BJ)": 0.76, "rev-vdW-DF2": 0.46, "RPBE": 0.41}, {"member": "NbCl₅", "note": "O* + NbCl₅ → O–NbCl₄* + Cl*. Nb goes to a bridging O that isn't bonded to that Y atom. The Nb–O bond is already made at the path's start, and its forming may have a barrier. The ligand lands beside the reacting atom. Its own record lists a doubt.", "r²SCAN+rVV10": 0.18, "HSE06-D3(BJ)": 0.17, "rev-vdW-DF2": 0.15, "RPBE": -0.02}, {"member": "PCl₃", "note": "O* + PCl₃ → O–PCl₂* + Cl*. P goes to a bridging O of the same Y atom. Another pose relaxed to a reacted state, so there may be an easier way. The P–O bond forms before the path's start. Any barrier on the way into that adduct is unknown. DFT also followed a path whose top lies 0.21 eV lower. The ligand lands beside the reacting atom. Its own record lists a doubt. ", "r²SCAN+rVV10": 0.14, "HSE06-D3(BJ)": 0.2, "rev-vdW-DF2": 0.12, "RPBE": 0.25, "ωB97M-V": 0.18}, {"member": "SOCl₂", "note": "No reliable value was found."}, {"member": "SO₂Cl₂", "note": "O* + SO₂Cl₂ → O–SO₂Cl* + Cl*. S goes to a bridging O that isn't bonded to that Y atom. Another pose relaxed to a reacted state, so there may be an easier way. The S–O bond is already made at the path's start, so its saddle is only a later part's, and an earlier one may lie higher. Its own record lists a doubt. ", "r²SCAN+rVV10": 0.29, "HSE06-D3(BJ)": 0.34, "rev-vdW-DF2": 0.29, "RPBE": 0.48, "ωB97M-V": 0.37}], "agreement": {"margin": 0.03, "all methods but RPBE": {"on_each_member's_sign": {"agree": 4, "disagree": 0}, "on_each_pair's_order": {"agree": 5, "disagree": 0, "too_close_to_tell": 1}}, "all methods": {"on_each_member's_sign": {"agree": 3, "disagree": 0, "too_close_to_tell": 1}, "on_each_pair's_order": {"agree": 4, "disagree": 2}}, "HSE06-D3(BJ) against r²SCAN+rVV10": {"on_each_member's_sign": {"agree": 4, "disagree": 0}, "on_each_pair's_order": {"agree": 5, "disagree": 0, "too_close_to_tell": 1}, "mean_difference": 0.0825, "mean_absolute_difference_as_percent_of_the_mean_size": 30.7, "mean_absolute_difference_in_changes_between_members_as_percent_of_their_mean_size": 57.0}, "rev-vdW-DF2 against r²SCAN+rVV10": {"on_each_member's_sign": {"agree": 4, "disagree": 0}, "on_each_pair's_order": {"agree": 5, "disagree": 0, "too_close_to_tell": 1}, "mean_difference": -0.03, "mean_absolute_difference_as_percent_of_the_mean_size": 10.5, "mean_absolute_difference_in_changes_between_members_as_percent_of_their_mean_size": 17.2}, "ωB97M-V against r²SCAN+rVV10": {"on_each_member's_sign": {"agree": 2, "disagree": 0}, "on_each_pair's_order": {"agree": 1, "disagree": 0}, "mean_difference": 0.06, "mean_absolute_difference_as_percent_of_the_mean_size": 27.9, "mean_absolute_difference_in_changes_between_members_as_percent_of_their_mean_size": 26.7}, "RPBE against r²SCAN+rVV10": {"on_each_member's_sign": {"agree": 3, "disagree": 0, "too_close_to_tell": 1}, "on_each_pair's_order": {"agree": 4, "disagree": 2}, "mean_difference": -0.005, "mean_absolute_difference_as_percent_of_the_mean_size": 54.4, "mean_absolute_difference_in_changes_between_members_as_percent_of_their_mean_size": 109.4}}}, {"quantity": "the saddle's energy from the gas, in eV", "methods_and_checks": ["A model of a step in thermal atomic layer etching. Materials and reagents are varied systematically, so this pair needn't be a known or workable etch. A star marks what is bound to the surface. Each gas is the one written molecule, though some would condense or form dimers, as those of Al and Ga do strongly. Plane-wave PAW DFT on slabs in the DFT code, with no zero-point terms. A learned potential proposed the structures, r²SCAN+rVV10 converged them, and any other method is a single point on those. This sort of step hasn't been checked against measurements on surfaces. RPBE has no dispersion term, so can put a state that dispersion binds, as it does a large adsorbed molecule, far too high. The methods' agreement is therefore also counted without it. A search with twice the effort and another seed led DFT to a highest saddle or a product over 0.1 eV lower in 8 of 28 repeated cases (by up to 1.19 eV), and to another sort of outcome in 3. On bare oxides alone, it found a lower one in 4 of 7. Products in which the halogen has also taken the site of one of the surface's O weren't sought, so the series leave out the few that turned up. "], "members": [{"member": "CCl₄", "note": "O* + CCl₄ → O–CCl₃* + Cl*. C goes to a bridging O of the same Y atom. On its way CCl₃ is held as a cation, with a Bader charge of +0.5. The ligand lands beside the reacting atom. Its own record lists a doubt.", "r²SCAN+rVV10": -0.48, "HSE06-D3(BJ)": -0.27, "rev-vdW-DF2": -0.4, "RPBE": 0.41}, {"member": "NbCl₅", "note": "O* + NbCl₅ → O–NbCl₄* + Cl*. Nb goes to a bridging O that isn't bonded to that Y atom. The Nb–O bond is already made at the path's start, and its forming may have a barrier. The ligand lands beside the reacting atom. Its own record lists a doubt.", "r²SCAN+rVV10": -3.92, "HSE06-D3(BJ)": -4.25, "rev-vdW-DF2": -3.49, "RPBE": -2.31}, {"member": "PCl₃", "note": "O* + PCl₃ → O–PCl₂* + Cl*. P goes to a bridging O of the same Y atom. Another pose relaxed to a reacted state, so there may be an easier way. The P–O bond forms before the path's start. Any barrier on the way into that adduct is unknown. DFT also followed a path whose top lies 0.21 eV lower. The ligand lands beside the reacting atom. Its own record lists a doubt. ", "r²SCAN+rVV10": -0.89, "HSE06-D3(BJ)": -1.08, "rev-vdW-DF2": -0.69, "RPBE": 0.25, "ωB97M-V": -0.77}, {"member": "SOCl₂", "note": "O* + SOCl₂ → O–SOCl* + Cl*. S goes to a bridging O of the same Y atom. A learned potential found a saddle 0.3 eV lower, which doesn't lead to the named product. The S–O bond forms before the path's start. A rough scan in DFT found no higher saddle on the way into that adduct. No path was converged up to one of its minima, so a higher saddle may lie there. Its own record lists a doubt. ", "r²SCAN+rVV10": -0.83, "HSE06-D3(BJ)": -0.92, "rev-vdW-DF2": -0.62, "RPBE": 0.2, "ωB97M-V": -0.6}, {"member": "SO₂Cl₂", "note": "O* + SO₂Cl₂ → O–SO₂Cl* + Cl*. S goes to a bridging O that isn't bonded to that Y atom. Another pose relaxed to a reacted state, so there may be an easier way. The S–O bond is already made at the path's start, so its saddle is only a later part's, and an earlier one may lie higher. Its own record lists a doubt. ", "r²SCAN+rVV10": -0.84, "HSE06-D3(BJ)": -0.94, "rev-vdW-DF2": -0.59, "RPBE": 0.48, "ωB97M-V": -0.67}], "agreement": {"margin": 0.03, "all methods but RPBE": {"on_each_member's_sign": {"agree": 5, "disagree": 0}, "on_each_pair's_order": {"agree": 9, "disagree": 0, "too_close_to_tell": 1}}, "all methods": {"on_each_member's_sign": {"agree": 1, "disagree": 4}, "on_each_pair's_order": {"agree": 7, "disagree": 3}}, "HSE06-D3(BJ) against r²SCAN+rVV10": {"on_each_member's_sign": {"agree": 5, "disagree": 0}, "on_each_pair's_order": {"agree": 9, "disagree": 0, "too_close_to_tell": 1}, "mean_difference": -0.1, "mean_absolute_difference_as_percent_of_the_mean_size": 13.2, "mean_absolute_difference_in_changes_between_members_as_percent_of_their_mean_size": 17.0}, "rev-vdW-DF2 against r²SCAN+rVV10": {"on_each_member's_sign": {"agree": 5, "disagree": 0}, "on_each_pair's_order": {"agree": 9, "disagree": 0, "too_close_to_tell": 1}, "mean_difference": 0.234, "mean_absolute_difference_as_percent_of_the_mean_size": 16.8, "mean_absolute_difference_in_changes_between_members_as_percent_of_their_mean_size": 10.8}, "ωB97M-V against r²SCAN+rVV10": {"on_each_member's_sign": {"agree": 3, "disagree": 0}, "on_each_pair's_order": {"agree": 2, "disagree": 0, "too_close_to_tell": 1}, "mean_difference": 0.173, "mean_absolute_difference_as_percent_of_the_mean_size": 20.3, "mean_absolute_difference_in_changes_between_members_as_percent_of_their_mean_size": 183.3}, "RPBE against r²SCAN+rVV10": {"on_each_member's_sign": {"agree": 1, "disagree": 4}, "on_each_pair's_order": {"agree": 7, "disagree": 2, "too_close_to_tell": 1}, "mean_difference": 1.2, "mean_absolute_difference_as_percent_of_the_mean_size": 86.1, "mean_absolute_difference_in_changes_between_members_as_percent_of_their_mean_size": 24.9}}}, {"quantity": "the adsorption energy, in eV", "methods_and_checks": ["A model of a step in thermal atomic layer etching. Materials and reagents are varied systematically, so this pair needn't be a known or workable etch. A star marks what is bound to the surface. Each gas is the one written molecule, though some would condense or form dimers, as those of Al and Ga do strongly. Plane-wave PAW DFT on slabs in the DFT code, with no zero-point terms. A learned potential proposed the structures, r²SCAN+rVV10 converged them, and any other method is a single point on those. This sort of step hasn't been checked against measurements on surfaces. RPBE has no dispersion term, so can put a state that dispersion binds, as it does a large adsorbed molecule, far too high. The methods' agreement is therefore also counted without it. A search with twice the effort and another seed led DFT to a highest saddle or a product over 0.1 eV lower in 8 of 28 repeated cases (by up to 1.19 eV), and to another sort of outcome in 3. On bare oxides alone, it found a lower one in 4 of 7. Products in which the halogen has also taken the site of one of the surface's O weren't sought, so the series leave out the few that turned up. "], "members": [{"member": "CCl₄", "note": "O* + CCl₄ → O–CCl₃* + Cl*. The ligand lands beside the reacting atom. Its own record lists a doubt.", "r²SCAN+rVV10": -1.01, "HSE06-D3(BJ)": -1.03, "rev-vdW-DF2": -0.86, "RPBE": 0.06}, {"member": "NbCl₅", "note": "O* + NbCl₅ → O–NbCl₄* + Cl*. The gas is bound as an adduct, by its Nb to the surface's O. A ligand has all but passed to the surface. The ligand lands beside the reacting atom. Its own record lists a doubt.", "r²SCAN+rVV10": -4.1, "HSE06-D3(BJ)": -4.41, "rev-vdW-DF2": -3.64, "RPBE": -2.29}, {"member": "PCl₃", "note": "O* + PCl₃ → O–PCl₂* + Cl*. The gas is bound as an adduct, by its P to the surface's O. The ligand lands beside the reacting atom. Its own record lists a doubt.", "r²SCAN+rVV10": -1.04, "HSE06-D3(BJ)": -1.27, "rev-vdW-DF2": -0.81, "RPBE": 0.09, "ωB97M-V": -0.94}, {"member": "SOCl₂", "note": "O* + SOCl₂ → O–SOCl* + Cl*. The gas is bound as an adduct, by its S to the surface's O. Its own record lists a doubt.", "r²SCAN+rVV10": -1.72, "HSE06-D3(BJ)": -1.8, "rev-vdW-DF2": -1.52, "RPBE": -0.75, "ωB97M-V": -1.59}, {"member": "SO₂Cl₂", "note": "O* + SO₂Cl₂ → O–SO₂Cl* + Cl*. The gas is bound as an adduct, by its S to the surface's O. Its own record lists a doubt.", "r²SCAN+rVV10": -1.13, "HSE06-D3(BJ)": -1.28, "rev-vdW-DF2": -0.88, "RPBE": 0.13, "ωB97M-V": -1.04}], "agreement": {"margin": 0.03, "all methods but RPBE": {"on_each_member's_sign": {"agree": 5, "disagree": 0}, "on_each_pair's_order": {"agree": 7, "disagree": 1, "too_close_to_tell": 2}}, "all methods": {"on_each_member's_sign": {"agree": 2, "disagree": 3}, "on_each_pair's_order": {"agree": 7, "disagree": 3}}, "HSE06-D3(BJ) against r²SCAN+rVV10": {"on_each_member's_sign": {"agree": 5, "disagree": 0}, "on_each_pair's_order": {"agree": 8, "disagree": 0, "too_close_to_tell": 2}, "mean_difference": -0.158, "mean_absolute_difference_as_percent_of_the_mean_size": 8.8, "mean_absolute_difference_in_changes_between_members_as_percent_of_their_mean_size": 10.6}, "rev-vdW-DF2 against r²SCAN+rVV10": {"on_each_member's_sign": {"agree": 5, "disagree": 0}, "on_each_pair's_order": {"agree": 8, "disagree": 0, "too_close_to_tell": 2}, "mean_difference": 0.258, "mean_absolute_difference_as_percent_of_the_mean_size": 14.3, "mean_absolute_difference_in_changes_between_members_as_percent_of_their_mean_size": 9.8}, "ωB97M-V against r²SCAN+rVV10": {"on_each_member's_sign": {"agree": 3, "disagree": 0}, "on_each_pair's_order": {"agree": 3, "disagree": 0}, "mean_difference": 0.107, "mean_absolute_difference_as_percent_of_the_mean_size": 8.2, "mean_absolute_difference_in_changes_between_members_as_percent_of_their_mean_size": 5.9}, "RPBE against r²SCAN+rVV10": {"on_each_member's_sign": {"agree": 2, "disagree": 3}, "on_each_pair's_order": {"agree": 7, "disagree": 2, "too_close_to_tell": 1}, "mean_difference": 1.25, "mean_absolute_difference_as_percent_of_the_mean_size": 69.3, "mean_absolute_difference_in_changes_between_members_as_percent_of_their_mean_size": 27.3}}}, {"quantity": "the reaction energy, in eV", "methods_and_checks": ["A model of a step in thermal atomic layer etching. Materials and reagents are varied systematically, so this pair needn't be a known or workable etch. A star marks what is bound to the surface. Each gas is the one written molecule, though some would condense or form dimers, as those of Al and Ga do strongly. Plane-wave PAW DFT on slabs in the DFT code, with no zero-point terms. A learned potential proposed the structures, r²SCAN+rVV10 converged them, and any other method is a single point on those. This sort of step hasn't been checked against measurements on surfaces. RPBE has no dispersion term, so can put a state that dispersion binds, as it does a large adsorbed molecule, far too high. The methods' agreement is therefore also counted without it. A search with twice the effort and another seed led DFT to a highest saddle or a product over 0.1 eV lower in 8 of 28 repeated cases (by up to 1.19 eV), and to another sort of outcome in 3. On bare oxides alone, it found a lower one in 4 of 7. Products in which the halogen has also taken the site of one of the surface's O weren't sought, so the series leave out the few that turned up. "], "members": [{"member": "CCl₄", "note": "O* + CCl₄ → O–CCl₃* + Cl*. The ligand lands beside the reacting atom. Its own record lists a doubt.", "r²SCAN+rVV10": -4.3, "HSE06-D3(BJ)": -4.39, "rev-vdW-DF2": -3.84, "RPBE": -2.78}, {"member": "NbCl₅", "note": "O* + NbCl₅ → O–NbCl₄* + Cl*. It's to the lowest product that was found, and not the path's own. In that product the ligand is mainly on another metal atom than the reacting one. Its own record lists a doubt.", "r²SCAN+rVV10": -4.86, "HSE06-D3(BJ)": -5.26, "rev-vdW-DF2": -4.32, "RPBE": -3.02}, {"member": "PCl₃", "note": "O* + PCl₃ → O–PCl₂* + Cl*. It's to the lowest product that was found, and not the path's own. In that product the ligand is mainly on another metal atom than the reacting one. Its own record lists a doubt.", "r²SCAN+rVV10": -4.17, "HSE06-D3(BJ)": -4.32, "rev-vdW-DF2": -3.77, "RPBE": -2.83, "ωB97M-V": -4.26}, {"member": "SOCl₂", "note": "O* + SOCl₂ → O–SOCl* + Cl*. It's to the lowest product that was found, and not the path's own. In that product the ligand is mainly on another metal atom than the reacting one. Its own record lists a doubt.", "r²SCAN+rVV10": -4.45, "HSE06-D3(BJ)": -4.69, "rev-vdW-DF2": -3.93, "RPBE": -2.98, "ωB97M-V": -4.74}, {"member": "SO₂Cl₂", "note": "O* + SO₂Cl₂ → O–SO₂Cl* + Cl*. It's to the lowest product that was found, and not the path's own. In that product the ligand is mainly on another metal atom than the reacting one. Its own record lists a doubt.", "r²SCAN+rVV10": -4.51, "HSE06-D3(BJ)": -4.74, "rev-vdW-DF2": -3.98, "RPBE": -3.11, "ωB97M-V": -4.71}], "agreement": {"margin": 0.03, "all methods but RPBE": {"on_each_member's_sign": {"agree": 5, "disagree": 0}, "on_each_pair's_order": {"agree": 9, "disagree": 0, "too_close_to_tell": 1}}, "all methods": {"on_each_member's_sign": {"agree": 5, "disagree": 0}, "on_each_pair's_order": {"agree": 7, "disagree": 2, "too_close_to_tell": 1}}, "HSE06-D3(BJ) against r²SCAN+rVV10": {"on_each_member's_sign": {"agree": 5, "disagree": 0}, "on_each_pair's_order": {"agree": 10, "disagree": 0}, "mean_difference": -0.222, "mean_absolute_difference_as_percent_of_the_mean_size": 5.0, "mean_absolute_difference_in_changes_between_members_as_percent_of_their_mean_size": 44.7}, "rev-vdW-DF2 against r²SCAN+rVV10": {"on_each_member's_sign": {"agree": 5, "disagree": 0}, "on_each_pair's_order": {"agree": 10, "disagree": 0}, "mean_difference": 0.49, "mean_absolute_difference_as_percent_of_the_mean_size": 11.0, "mean_absolute_difference_in_changes_between_members_as_percent_of_their_mean_size": 22.0}, "ωB97M-V against r²SCAN+rVV10": {"on_each_member's_sign": {"agree": 3, "disagree": 0}, "on_each_pair's_order": {"agree": 2, "disagree": 0, "too_close_to_tell": 1}, "mean_difference": -0.193, "mean_absolute_difference_as_percent_of_the_mean_size": 4.4, "mean_absolute_difference_in_changes_between_members_as_percent_of_their_mean_size": 58.8}, "RPBE against r²SCAN+rVV10": {"on_each_member's_sign": {"agree": 5, "disagree": 0}, "on_each_pair's_order": {"agree": 8, "disagree": 2}, "mean_difference": 1.51, "mean_absolute_difference_as_percent_of_the_mean_size": 34.0, "mean_absolute_difference_in_changes_between_members_as_percent_of_their_mean_size": 70.4}}}]}